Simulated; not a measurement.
{"property": "energy of slip along a plane", "host": "CaF2", "host_structure": "fluorite-type", "slip": "slip by 1/2[1 -1 0] on (1 1 1)", "series": ["The slip by 1/2[1 -1 0] on (1 1 1) in fluorite-type crystals", "Slip in fluorite-type CaF2"], "definition": "It's the generalised stacking-fault energy: the excess over the perfect crystal, for each unit of area, as the crystal above a plane slips on that below. Its highest value is the unstable fault energy, and isn't a dislocation's Peierls barrier. On the straight path the atoms and the cell relax only along the normal. Its second half mirrors its first. No atom relaxes along the vector, and the plane keeps its smallest cell, so a lower route may exist. Where the plane has unlike gaps between its layers of atoms, the curve is for one of them, which the structure shows.", "method": "r²SCAN, with plane waves and PAW, in a leaning periodic cell of 21 atoms with no vacuum, and one slip plane in its 22 Å. The learned potential PET-MAD mapped 143 shifts, up to 1.4 Å to either side of the straight path. It found no route over 4% lower, and r²SCAN's top fell by under 2% when it was shaken and freed sideways. The plane waves faded out smoothly about a cutoff of 570 eV, with Gaussian smearing of 0.05 eV, and energies are taken to zero width. It was relaxed on 7×7×1 k-points, and its energy is on 12×12×1. The DFT code's search for lower electronic states ran on each final structure, and included magnetic ones. HSE06, PBEsol and LDA repeated the highest points as single points on r²SCAN's structures, at 510, 510 and 510 eV. The structures were scaled by 0.997 for PBEsol and 0.979 for LDA, which brings the pure host to that functional's own volume. HSE06 took the coarser mesh, and its energies add r²SCAN's change from that to the finer one. There is no spin–orbit coupling, and no vibration or temperature. Neighbours are listed out to 2.87 Å, or to 1.22 times the nearest one's distance if that is more.", "known_errors": "The energy of slip hasn't been checked against measurements. Cells half as long again moved six curves' tops by 0.3% on average. A search on a wider grid, with about four times the points, found no lower unbroken path for any of 20 curves drawn at random.", "doubts": ["Some of these results are doubtful; see the notes after them."], "geometry_r2SCAN": {"vector_in_the_printed_cells_ang": [1.923, -3.33, 0.0], "its_length_ang": 3.846, "gap_between_the_atomic_planes_ang": 1.57}, "straight_path": {"highest_energy_mJ_per_m2": {"r2SCAN": 978, "HSE06": 796, "PBEsol": 850, "LDA": 1089}, "agreement": "The methods agree on the sign. They span 293, or 32% of their mean size.", "its_share_of_the_vector": 0.5, "steepest_slope_r2SCAN_GPa": 12.19, "curve_r2SCAN": {"share_of_the_vector": [0.071, 0.143, 0.214, 0.286, 0.357, 0.429, 0.5], "energy_mJ_per_m2": [85.6, 332, 657, 873, 950, 973, 978], "restoring_stress_GPa": [6.2, 11.31, 10.91, 4.7, 1.45, 0.42, 0.0], "expansion_along_the_normal_ang": [0.0, 0.04, 0.24, 0.7, 1.17, 1.5, 1.63], "gap_on_the_mesh_eV": [8.08, 7.82, 7.46, 7.18, 7.1, 7.08, 7.09], "shortest_distance_across_the_plane_ang": ["F–Ca 2.38", "F–F 2.43", "F–F 2.44", "F–F 2.68", "F–F 3.01", "F–F 3.27", "F–F 3.39"]}, "at_the_highest_point_r2SCAN": {"on_the_coarser_mesh_mJ_per_m2": 978, "nearest_inequivalent_atoms": [{"element": "F", "height_ang": -4.73, "neighbours_ang": "1 Ca at 2.337, 3 Ca at 2.357, 3 F at 2.706, 3 F at 2.723", "bader_charge_e": -0.84}, {"element": "F", "height_ang": -3.19, "neighbours_ang": "1 Ca at 2.338, 3 Ca at 2.356, 3 F at 2.706, 3 F at 2.730", "bader_charge_e": -0.85}, {"element": "Ca", "height_ang": -2.4, "neighbours_ang": "1 F at 2.337, 6 F at 2.357", "bader_charge_e": 1.7}, {"element": "F", "height_ang": -1.6, "neighbours_ang": "3 Ca at 2.359, 3 F at 2.730", "bader_charge_e": -0.86}], "cell_ang": [[3.846, 0.0, 0.0], [1.923, 3.33, 0.0], [-0.961, -0.555, 23.612]], "atoms_ang": ["F 0.000 0.000 -0.148", "Ca 1.923 1.110 0.637", "F 3.846 2.220 1.422", "F 1.923 1.110 2.993", "Ca 3.846 2.220 3.778", "F 0.000 0.000 4.569", "F 3.846 2.220 6.116", "Ca 0.000 0.000 6.906", "F 1.923 1.110 7.704", "F 2.884 1.665 10.902", "Ca 4.807 2.775 11.700", "F 0.961 0.555 12.490", "F 4.807 2.775 14.038", "Ca 0.961 0.555 14.828", "F 2.884 1.665 15.613", "F 0.961 0.555 17.184", "Ca 2.884 1.665 17.970", "F 4.807 2.775 18.754", "F 2.884 1.665 20.324", "Ca 4.807 2.775 21.109", "F 0.961 0.555 21.894"]}}, "perfect_crystal_r2SCAN": {"space_group": "Fm-3m (225)", "unstrained_cell_to_which_the_indices_refer": {"a_ang": 5.438, "b_ang": 5.438, "c_ang": 5.438, "alpha": 90.0, "beta": 90.0, "gamma": 90.0}, "bulk_modulus_at_fixed_shape_and_sites_GPa": 89, "unstrained_gap_eV": 8.03, "atoms": [{"element": "F", "neighbours_ang": "4 Ca at 2.355, 6 F at 2.719", "bader_charge_e": -0.85}, {"element": "Ca", "neighbours_ang": "8 F at 2.355", "bader_charge_e": 1.69}]}, "notes_on_the_results": {"doubts": ["On the straight path the crystal came apart at 0.50 of the vector, so the energy there is that of two constrained faces, and no barrier to slip."]}, "run_times": ["r²SCAN relaxation of the perfect crystal, in the DFT code (3 atoms): 9 s on 8 vCPUs (AMD EPYC).", "a search of paths of slip on the learned potential PET-MAD (12 atoms): 37 s on 16 vCPUs (Intel Xeon).", "r²SCAN single points of the perfect crystal, in the DFT code (21 atoms): 102 s on 8 vCPUs (AMD EPYC 9755).", "r²SCAN relaxations and single points along a slip, in the DFT code, 2 runs (21 atoms): 153 to 802 s each on 16 vCPUs (AMD EPYC 9755, Intel Xeon 6975P-C).", "HSE06 single points on r²SCAN's structures, in the DFT code (21 atoms): 189 s on 16 vCPUs (Intel Xeon).", "PBEsol search for the perfect crystal's volume, in the DFT code (3 atoms): 5 s on 8 vCPUs (Intel Xeon).", "PBEsol single points on r²SCAN's structures, in the DFT code (21 atoms): 53 s on 16 vCPUs (AMD EPYC 9755).", "LDA search for the perfect crystal's volume, in the DFT code (3 atoms): 4 s on 8 vCPUs (Intel Xeon).", "LDA single points on r²SCAN's structures, in the DFT code (21 atoms): 63 s on 16 vCPUs (AMD EPYC 9755)."]}